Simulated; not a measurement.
{"film": "amorphous InGaZnO₄ of low density (5.53 g/cm³)", "defect": "one F in place of an O", "series": "F atoms in place of O in amorphous InGaZnO₄ of low density (5.53 g/cm³), from site to site", "method": "Plane-wave PAW DFT in our DFT code, at the one k-point (¼, ¼, ¼) and at the film's own fixed lattice. r²SCAN found the structures, with the middle of a smooth cutoff at 330 eV in the searches and then at 540 eV. HSE06, DD-PBE0 and HISS are single points at those structures, at 510 eV. DD-PBE0 has 1/ε∞ = 0.292 of exact exchange, by the film's calculated ε∞, and HISS is a double range-separated hybrid. An even number of electrons was relaxed without spin, and then tested for a lower magnetic state in r²SCAN, but not in the hybrids. \"HSE06, relaxed\" is no single point, but has each structure converged again in HSE06. At each charge DFT relaxed starting structures about the site. Where a first round of those gave a form of the wanted sort, with an even number of electrons, a learned potential proposed more. The lowest form of that sort was taken, which needn't be the lowest in the cell. Where hops were searched, it then settled, step by step, into any lower minimum that it reaches with its charge kept, either over less than 0.2 eV or, if that minimum is no hop away, by a way no higher than its lowest hop. The film wasn't annealed about it. At +1 it's the ion F⁻ at the chosen O's site, or within 2.5 Å of it. At −1, r²SCAN searched for a form that traps two further electrons on metals, of which one lies within 4.2 Å of that site or of the ion. Where there is none, or the level (+1/−1) lies over the conduction edge, it's a shallow donor as far as this search shows, and any such trap is at most metastable. Its starts had the ion at or beside its site, so that form and level are for an ion that has had no time to diffuse away. Parting into a neutral vacancy and a distant ion is often lower, and is estimated apart, where both were calculated. That adds the vacancy's formation energy to that of the added ion that is its cell's lowest in r²SCAN, with no interaction or barrier. Charge 0 wasn't searched, since all three traps of one electron that we tested gave it to the band in a larger cell. A hop moves the defect by over 1.5 Å, or changes which anions are bonded to each other. It keeps its charge all the way, and in r²SCAN has a barrier back of at least 0.15 eV. Ways on which the charge leaves for a band weren't aimed at, and don't count. A move of under 2.5 Å counts only if the ion both loses a metal and gains one. Changing places with an O was hardly searched. A hop may only cross the void that it's in, and leaving that can take several times as much, so the lowest doesn't show how mobile it is. Its hops were aimed at places between the film's atoms. Most leave its own site vacant, though an O may move in. Those by way of a second vacancy, which may be far lower, weren't searched. A hop's barrier is r²SCAN's highest saddle over the start, with no zero-point energy or correction for images. Where it has several, those within 0.1 eV of that one were tested too, and some lower ones, as where its prefactor is large. Its rate adds the waiting time over any of them that lengthens the wait by a quarter or more in some method. An untested one may still be the slowest. A rate is along that one way, and counts no time in any minimum but the start. A hop's end may fall further. A single hop may be undone, so these aren't the activation energies of diffusion. Climbing-image nudged elastic bands (NEBs) ran towards the likeliest neighbouring minima. A saddle was sought at each hump, and any that converged was relaxed down both sides, until saddles, or NEBs with no hump, joined the two ends, or a few rounds had run. The lowest hops found are given, with each sort of end in turn. Rates are from harmonic transition-state theory with quantum modes and no thermal expansion, times Skodje and Truhlar's tunnelling factor for a parabolic barrier. A prefactor is one saddle's rate divided by exp(−barrier/kT), so it includes the zero-point energy, which the barrier leaves out. Every method's rate has r²SCAN's prefactor, in which any other mode within 15 cm⁻¹ of zero counts as 15. The modes are the whole cell's, at the lower cutoff. Structures and charges are r²SCAN's. A way that was still unjoined after a few rounds of NEBs was dropped, unless those put it under every joined hop, in which case more were run. In, Ga and Zn count as bonded to O, F or N within 2.65, 2.35 and 2.5 Å, and to Cl within 0.35 more. Two anions are bonded within 2.1 Å, or 2.3 with Cl. A metal's count of O leaves out an added O₂. Its bond to O is broken or made if it passes that length by 0.15 Å on both sides.", "film's_making": "The film is modelled by 8 cubic, periodic and stoichiometric cells of 168 atoms, with no surface and no hydrogen of their own. A learned potential cooled each from a melt, at 10 K/ps from 1,900 to 700 K, in a swollen box that it then released, which left it less dense, with wider voids. r²SCAN relaxed the cells to zero pressure, though a cube keeps a shear stress of about 1 GPa, and aged them: it put a vacancy (neutral, and +2) or a proton at each O, or a hydride beside each metal atom, relaxed, undid that and relaxed again, and kept any form that was over 0.04 eV lower with no O–O or metal–metal bond. A wider search can still find lower ones. A sputtered or ALD film isn't made so, and its structure may differ.", "known_errors": "At 14 sites of seven such defects in two compositions, r²SCAN's search was repeated with about twice the starts and paths. Two, of F and Cl in an O's place, found lower starts and hadn't ended. Of the others' 14 lowest barriers, eight stayed within 0.05 eV, and six fell, by 3 to 23%, so a lower hop is often missed. Converged again in cells four times as large, in r²SCAN at the lower cutoff, 13 barriers moved by 0.06 eV (root mean square; 4% of their mean), and one of them by about 20%. Another, which moves 26 atoms, didn't converge there. At the same structures, 94 r²SCAN barriers, none of them O₂'s, differed in VASP by 0.05 eV (root mean square; 4% of their mean), and the oxide ion's by 9%. Against the RPA at the same structures, 131 barriers of F, Cl, N₂ and the oxide ion differed by 8% in r²SCAN, 4% in HSE06, 5% in DD-PBE0 and 14% in HISS (root mean squares, over their mean of 1.3 eV). These defects' prefactors weren't tested, and nor was the harmonic approximation.", "lab_check": "We know of no measured barrier or rate that is surely this defect's, so these values are unchecked.", "cell": {"atoms": "In24 Ga24 Zn24 O96", "side_Å": 13.14, "film's_density_g/cm³": 5.53}, "site": "cell 7, site 152 (InGaZn2), an O that was chosen at random, apart from its cell's others", "charges": [{"charge": "+1", "start": {"it_is": "a fluoride ion", "its_anions": [{"atom": "F", "its_metals_(and_how_many_O_each_has)": "In at 2.10 Å (5 O), Zn at 2.16 Å (4 O)", "Bader_charge_e": -0.79}]}, "search": "36 relaxations at neighbouring places, 14 NEBs and 15 saddles, some of which may be the same", "hops": [{"hop": "F moves to another place", "its_move_Å": 2.75, "its_metals": {"kept": "Zn", "lost": "In", "gained": "InZn"}, "from_its_site_at_the_start_and_the_end_Å": [1.6, 2.9], "an_O_ends_within_1_Å_of_where_it_was": false, "saddles_on_the_way": 2, "film's_change": {"furthest_move": "F by 2.75 Å", "move_over_0.5_Å": "1 F and 5 O", "bonds_broken": "1 In–O and 1 Zn–O", "bonds_made": "1 In–O and 1 Ga–O"}, "saddle": {"its_unstable_mode_moves_most": "F", "its_anions": [{"atom": "F", "its_metals_(and_how_many_O_each_has)": "Zn at 1.88 Å (3 O), Zn at 1.94 Å (4 O)", "Bader_charge_e": -0.79}], "atoms_within_3.5_Å_of_the_moving_F_xyz": "F 0.00 0.00 0.00; Zn -1.35 -0.34 -1.26; Zn 0.70 0.87 1.58; O 0.07 -1.79 -1.73; O 0.65 -1.41 1.96; Zn 0.79 -2.41 0.16; O 0.45 2.60 0.64; O -2.24 1.87 0.29; In -1.39 -1.83 2.12; O 2.55 0.53 1.80; O -1.85 1.05 -2.48; O -3.16 -0.69 -0.55; Ga -1.15 2.77 1.47; O -0.62 1.63 2.87; O 2.68 -2.12 -0.25", "imaginary_wavenumber_cm⁻¹": 99}, "end": {"it_is": "a fluoride ion", "its_anions": [{"atom": "F", "its_metals_(and_how_many_O_each_has)": "Zn at 1.92 Å (3 O), Zn at 2.06 Å (4 O), In at 2.21 Å (4 O)", "Bader_charge_e": -0.79}]}, "end_over_the_start_eV": {"r²SCAN": 0.32, "HSE06": 0.44, "DD-PBE0": 0.46, "HISS": 0.53, "HSE06, relaxed": 0.45}, "barrier_eV": {"r²SCAN": 0.71, "HSE06": 0.8, "DD-PBE0": 0.81, "HISS": 0.87, "HSE06, relaxed": 0.81}, "barrier's_range_across_methods": {"eV": 0.16, "percent_of_their_mean": 20}, "repeats": [{"method": "r²SCAN in VASP 6.6.1, with its usual PAW potentials (In_d, Ga_d, Zn, O and F), at 600 eV and at the same k-point and structures. Where a filled level lies within 0.5 eV of the conduction edge, the lower of a singlet and a triplet is taken. A charged cell's PBEsol start warns of BRMIX, as it begins from neutral atoms.", "barrier_eV": 0.67}], "zero-point_change_eV": -0.02, "rates": {"100 °C": {"prefactor_THz": 4.2, "log10_of_the_rate_per_second": {"r²SCAN": 3.0, "HSE06": 1.8, "DD-PBE0": 1.7, "HISS": 0.9, "HSE06, relaxed": 1.7}, "range_in_decades": 2.2}, "250 °C": {"prefactor_THz": 3.9, "log10_of_the_rate_per_second": {"r²SCAN": 5.8, "HSE06": 4.9, "DD-PBE0": 4.8, "HISS": 4.2, "HSE06, relaxed": 4.8}, "range_in_decades": 1.5}, "400 °C": {"prefactor_THz": 3.8, "log10_of_the_rate_per_second": {"r²SCAN": 7.3, "HSE06": 6.6, "DD-PBE0": 6.5, "HISS": 6.1, "HSE06, relaxed": 6.5}, "range_in_decades": 1.2}}}], "barriers_of_the_other_hops_that_were_found,_in_r²SCAN_at_the_lower_cutoff_eV": [0.98, 0.99, 2.17], "notes": ["While its hops were searched, it settled 0.20 eV under the first search's lowest form, in r²SCAN, and they start from there.", "r²SCAN's search also met a minimum 0.31 eV under the start, with the defect 3.7 Å away and 2 of the atoms moved by over 0.5 Å."]}], "note_on_the_runs": "A run of rough relaxations has up to four, with the time of all and the steps of the longest.", "run_times": ["rough r²SCAN relaxations of a search, in our DFT code, 10 runs (168 atoms): 441 to 1,059 s each on 4 vCPUs (AMD EPYC, Intel Xeon).", "rough r²SCAN bands, with their saddles and descents, in our DFT code, 14 runs (168 atoms): 375 to 6,569 s each on 4 vCPUs (AMD EPYC, AMD EPYC 9755, Intel Xeon).", "r²SCAN saddle search and single point, in our DFT code (168 atoms): 192 s on 8 vCPUs (AMD EPYC).", "single points in HSE06, DD-PBE0, HISS, with the search for lower states, in our DFT code, 2 runs (168 atoms): 44 to 54 s each on one H100.", "HSE06 saddle search and single point, in our DFT code (168 atoms): 29 s on one H100.", "r²SCAN relaxation and single point, in our DFT code (168 atoms): 180 s on 8 vCPUs (AMD EPYC).", "HSE06 relaxation and single point, in our DFT code (168 atoms): 40 s on one H100.", "the whole cell's rough r²SCAN force constants, by finite differences, in our DFT code, 2 runs (168 atoms): 213 to 233 s each on one H100."]}